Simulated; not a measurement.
{"property": "binding of a point defect to a dislocation", "host": "Mo", "host_structure": "bcc", "dislocation": "1/2⟨111⟩ screw dislocation", "burgers_vector": "1/2⟨111⟩, 2.71 Å long", "line": "⟨111⟩", "defect": "Pd in place of Mo", "series": ["Substitutes for Mo, and its vacancy, at the 1/2⟨111⟩ screw dislocation in Mo, by defect", "Pd in place of Mo at the dislocations of Mo, by dislocation", "Substitutional Pd at the 1/2⟨111⟩ screw dislocation in bcc elements, by host"], "definition": "The defect's energy in the perfect crystal less that at its best place found at the core, each over the same cell without it, so that a positive value means attraction. The defect is defined by the atoms added and removed, and may take any shape.", "cell": "A periodic cell of 693 atoms, 8.1 Å long along the line, has two straight dislocations of opposite sign. Each lies 24 Å from the nearest other, and the cell was strained to cancel its mean normal stresses across the line, which leaves shear stresses of up to 0.2 GPa. One dislocation takes the defect.", "method": "Plane-wave PAW DFT in our DFT code, at 0 K, with no vibrations or spin–orbit coupling. Every run has a cutoff of 330 eV (the middle of its fade, and below the program's default for many elements) and Gaussian smearing of 0.25 eV. PBEsol relaxed the structures, at its own lattice. The values in r²SCAN and RPBE are single points on those, scaled to each one's own volume. Each supercell's energy follows our DFT code's search for lower electronic states, magnetic ones included. The reference is a perfect supercell of 216 atoms with the same length along the line. Forces are under 0.02 eV/Å, with the atoms over 11 Å across the line from the defect held, on a 1×1×2 k-mesh that is shifted by a quarter step. Half-shifted meshes of 2×2×6 and 3×3×8 in the two cells, run from the same moments with no new search, change PBEsol's binding by +0.00 eV, which is added to each method's value. They also decide between places within 0.08 eV.", "search": "At the core the learned potential PET-MAD made 23 relaxations, from unlike sites and from random leaps. DFT relaxed 5 structures: the lowest of those and some sites picked for their strain or bonding. The perfect crystal was searched likewise, with 1 in DFT.", "known_errors": "This kind of calculation narrowly missed its check against measurements. r²SCAN gave 9 of 13 bindings within a factor of 1.5 (median error 18%), while H in Al, N in Fe, O in Ta and Ag in Al were 36 to 70% too weak. Differences between like cases had 13 of 16 signs right, but a median error of 53%, where 50% was allowed. That covers only the hosts Al, Fe, Ni, Cu, Ag, Ta and W. In a test with embedded-atom potentials, this cell bound a vacancy 0% more strongly in W and 6% more strongly in Fe than a cell over twice as wide. In 5 DFT repeats, a line at least half as long again changed the binding by 0.015 eV (3%) on average. In 11 random cases, a search twice as wide and from another seed changed none by over 0.03 eV (3%). On nine bindings in Al, Cu, Mo and W, eight of them in smaller cells, r²SCAN in VASP differed by 0.012 eV (2%) on average, and by at most 0.035 eV (9%). On 27 in Al, Nb and Ta it differed by 0.029 eV (4%) on average, and most for Fe, whose moments differed too: by 0.12 eV (14%) in Ta, and by 0.23 eV in Nb, where our DFT code found no binding. In 58 tests of r²SCAN, PBEsol and RPBE on small cells, these settings gave forces within 0.5% of those at 600 eV with the default cores.", "binding_energy_eV": {"PBEsol": 0.99, "r²SCAN": 1.01, "RPBE": 0.95}, "agreement": "All find attraction. They span 0.06 eV, or 6% of their mean size.", "by_place": {"about": "PBEsol's binding at each unlike place that it relaxed, on the relaxations' mesh, plus the finer meshes' change of the best place's binding. So the other rows can be 0.1 eV off.", "columns": ["x from the core's middle (Å)", "y", "the clean site's volume (% over the crystal's)", "nearest atoms", "binding (eV)"], "rows": [[0.0, 1.6, 3.3, "12 Mo at 2.67–3.26 Å", 0.99], [0.0, -3.0, 1.6, "12 Mo at 2.66–3.24 Å", 0.76], [-1.3, 3.8, 0.8, "12 Mo at 2.67–3.22 Å", 0.73], [0.0, 10.4, -0.2, "14 Mo at 2.72–3.20 Å", 0.12], [-12.9, -11.8, 0.1, "14 Mo at 2.75–3.10 Å", 0.03, "between the dislocations"]]}, "structures_in_PBEsol": {"about": "Of the main states. Atoms are given in Å from the guest, with z along the line, and at the core y normal to {110}. The crystal's nearest neighbours are 2.71 Å apart. A Löwdin charge depends on its basis, and suits only a comparison of the two places.", "clean_core": {"atoms_unlike_the_crystal's_by_common_neighbour_analysis_in_2.71_ang_of_line": {"other": 3}}, "at_the_core": {"ang_from_the_core's_middle": 1.6, "clean_site's_Voronoi_volume_percent_over_the_crystal's": 3.3, "nearest_atoms": "12 Mo at 2.67–3.26 Å", "ang_off_its_site": 0.08, "host_atoms_that_moved_over_0.3_bonds": 0, "Lowdin_charge_e": 0.26, "moment_added_to_the_cell_muB": 0.0, "atoms": ["Pd 0.00 0.00 0.00", "Mo 2.64 -0.10 0.33", "Mo -2.64 -0.10 -0.37", "Mo -0.08 -0.07 2.75", "Mo -1.34 2.13 1.12", "Mo 0.08 -0.08 -2.75", "Mo 1.34 2.13 -1.14", "Mo 1.31 -2.28 0.88", "Mo -1.30 -2.28 -0.91", "Mo 1.25 2.10 1.59", "Mo -1.25 2.10 -1.60", "Mo -1.31 -2.34 1.82", "Mo 1.32 -2.34 -1.85", "Mo -2.65 -0.11 2.34", "Mo 2.66 -0.11 -2.37", "Mo 2.58 -0.10 3.06", "Mo -2.57 -0.10 -3.09"]}, "in_the_perfect_crystal": {"nearest_atoms": "14 Mo at 2.75–3.09 Å", "ang_off_its_site": 0.01, "host_atoms_that_moved_over_0.3_bonds": 0, "Lowdin_charge_e": 0.27, "moment_added_to_the_cell_muB": 0.0, "atoms": ["Pd 0.00 0.00 0.00", "Mo 0.01 0.01 -2.75", "Mo 0.00 0.00 2.75", "Mo -1.30 -2.25 0.92", "Mo -2.60 0.01 -0.92", "Mo 1.31 -2.25 -0.92", "Mo 2.60 0.01 0.92", "Mo 1.30 2.26 -0.91", "Mo -1.30 2.26 0.92", "Mo -1.25 -2.17 -1.78", "Mo 1.26 -2.17 1.78", "Mo -1.25 2.18 -1.78", "Mo -2.51 0.01 1.79", "Mo 2.52 0.01 -1.78", "Mo 1.26 2.18 1.79"]}}, "run_times": ["PBEsol relaxation of the host alone in the dipole's cell, with a search for lower electronic states, in our DFT code (693 atoms): 229 s on one H100.", "a search of a defect's sites and shapes, with the learned potential PET-MAD, 2 runs (216 to 693 atoms): 45 to 50 s each on 16 vCPUs (Intel Xeon).", "PBEsol relaxation of the defect in the dipole's cell, with a search for lower electronic states, in our DFT code (693 atoms): 224 s on one H100.", "PBEsol relaxation of the defect in the dipole's cell, with a search for lower electronic states, in our DFT code, 4 runs (693 atoms): 218 to 267 s each on one H200.", "PBEsol single point of the host alone in the dipole's cell, on a finer mesh, in our DFT code (693 atoms): 78 s on one H200.", "PBEsol single point of the defect in the dipole's cell, on a finer mesh, in our DFT code (693 atoms): 85 s on one H200.", "r²SCAN single point of the defect in the dipole's cell, with a search for lower electronic states, in our DFT code (693 atoms): 337 s on one H100.", "r²SCAN single point of the host alone in the dipole's cell, with a search for lower electronic states, in our DFT code (693 atoms): 332 s on one H200.", "RPBE single point of the defect in the dipole's cell, with a search for lower electronic states, in our DFT code (693 atoms): 183 s on one H200.", "RPBE single point of the host alone in the dipole's cell, with a search for lower electronic states, in our DFT code (693 atoms): 180 s on one H200.", "PBEsol relaxation of the host alone in the perfect supercell, with a search for lower electronic states, in our DFT code (216 atoms): 694 s on 16 vCPUs (AMD EPYC).", "PBEsol relaxation of the defect in the perfect supercell, with a search for lower electronic states, in our DFT code (216 atoms): 1,231 s on 16 vCPUs (AMD EPYC).", "PBEsol single point of the host alone in the perfect supercell, on a finer mesh, in our DFT code (216 atoms): 24 s on one H100.", "PBEsol single point of the defect in the perfect supercell, on a finer mesh, in our DFT code (216 atoms): 25 s on one H200.", "r²SCAN single point of the defect in the perfect supercell, with a search for lower electronic states, in our DFT code (216 atoms): 1,987 s on 16 vCPUs (Intel Xeon).", "r²SCAN single point of the host alone in the perfect supercell, with a search for lower electronic states, in our DFT code (216 atoms): 1,395 s on 16 vCPUs (AMD EPYC).", "RPBE single point of the defect in the perfect supercell, with a search for lower electronic states, in our DFT code (216 atoms): 1,632 s on 16 vCPUs (AMD EPYC).", "RPBE single point of the host alone in the perfect supercell, with a search for lower electronic states, in our DFT code (216 atoms): 748 s on 16 vCPUs (AMD EPYC)."]}